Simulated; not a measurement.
{"material": "Fm-3m GeTe(111) on R-3 BaSnF₆(11-20)", "family": "junctions of semiconductors and insulators", "design": {"substrate": "BaSnF6", "film": "GeTe Fm-3m", "fit": 1}, "method": "One abrupt interface between two stoichiometric slabs in vacuum, at 0 K, with the film strained to the substrate. Indices are on the axes of each space group's standard setting. Each crystal was relaxed beforehand in r²SCAN+rVV10 in VASP. The learned potential PET-MAD ranked its faces and endings, and with D3 chose the arrangement, and but for magnetic metals and some other magnets set the film's thinning and inner displacements and each slab's far face, which DFT holds as they are. r²SCAN+rVV10 in our DFT code (PAW, 480 eV, dipole correction) relaxed up to 6 Å on each side of the interface, and the same atoms of each slab alone, for up to three pairs of endings. The values are those of the pair with the highest work of separation less the cost of its two cuts, which is the potential's less what the bare slabs gain in DFT. Band edges are those of the unstrained bulk crystals in HSE06, plus any spin–orbit shift from r²SCAN in VASP, lined up by the atoms' potentials in each slab's middle, and followed to the interface along any field there.", "check_against_measurements": {"summary": "The valence offsets were compared with published measurements on 103 pairs, whatever face was measured, and the conduction offsets on 40, many of them derived from measured gaps. They were 0.91 and 0.93 eV off (root mean square). Half of the valence offsets were within 0.38 eV, but 19 missed by over 1 eV, and the worst by 3.9 eV. Sorted afterwards, those with a face that is said to be made neutral by a partly filled plane, or with a warning of a field, did no better than predicting no change, and those with a gap of over 6 eV were about 1.2 eV off. The work and the dipole are unchecked. About a fifth of the library was added after this comparison: most of its magnets, ordered alloys and semimetals, every crystal of over 24 atoms, and those with Pr, Nd or a noble gas.", "properties": {"valence offset": {"bar": "missed, with a mean error in a change of 0.92 eV, against a bar of 0.35 and 1.76 for predicting no change", "least_change_taken_as_resolved": "0.95 eV"}, "conduction offset": {"bar": "missed, with a mean error in a change of 0.70 eV, against a bar of 0.35 and 1.42 for predicting no change", "least_change_taken_as_resolved": "0.95 eV"}}}, "known_limit": "Our DFT code often warns that a k-mesh, which is shifted off Γ, lacks the crystal's symmetry. For 107 bulk crystals with that warning, the HSE06 gaps were within 0.1 eV of VASP's. Its effect on the slabs is untested.", "warnings": ["Spin–orbit coupling may close or invert GeTe's gap, which these edges don't allow for, so they may be out by a few tenths of an eV.", "Nothing tests how far the two crystals would react in time, or whether this interface could be grown. Other faces, endings or oxygen contents can give very different values."], "caution": "Some of these results are doubtful; see the notes after them.", "substrate": {"formula": "BaSnF6", "space_group": "R-3", "lattice_lengths_A": [7.32, 7.32, 7.318], "face": "(11-20)", "cells_in_the_ending": 1, "outer_planes_before_relaxing": "F, F at 0.4 Å, F at 1.1 Å, BaSn at 1.5 Å", "on_the_relaxed_bare_face": "each element's outermost atom lies at a depth of 0.0 Å for F, 1.4 Å for Sn and 1.6 Å for Ba", "hse06_gap_eV": 7.75, "r2scan_rvv10_gap_without_spin_orbit_coupling_eV": 6.27, "spin_orbit_coupling_included": true, "bare_ionisation_energy_eV": 11.16, "bare_electron_affinity_eV": 3.41}, "film": {"formula": "GeTe", "space_group": "Fm-3m", "lattice_lengths_A": [5.945, 5.945, 5.945], "face": "(111)", "cells_in_the_ending": 2, "outer_planes_before_relaxing": "Ge, Te₂ at 1.7 Å", "on_the_relaxed_bare_face": "each element's outermost atom lies at a depth of 0.0 Å for Ge and 1.3 Å for Te", "note": "The lattice lengths are the unstrained crystal's, and the bare levels the strained film's.", "hse06_gap_eV": 0.28, "r2scan_rvv10_gap_without_spin_orbit_coupling_eV": 0.12, "spin_orbit_coupling_included": true, "bare_ionisation_energy_eV": 4.44, "bare_electron_affinity_eV": 4.16}, "fit": "6 cells of GeTe(111) on 3 of BaSnF₆(11-20), with [1-21] along [0001], in 92.8 Å² and 204 atoms; the film is strained by +0.5% and +0.5% in the plane and −0.4% along its normal", "values": {"valence_offset_eV": 6.73, "conduction_offset_eV": -0.74, "work_of_separation_J_per_m2": 0.21, "shortest_distance_across_A": 2.78, "interface_dipole_eV": 0.01, "alignment": "straddling (type I), with the lower conduction edge in GeTe and the higher valence edge in GeTe"}, "standard_errors": {}, "definitions": {"valence_offset_eV": "The film's valence edge less the substrate's.", "conduction_offset_eV": "The film's conduction edge less the substrate's.", "work_of_separation_J_per_m2": "The energy to part the interface into two relaxed slabs, with the film still strained.", "shortest_distance_across_A": "The shortest distance between an atom of the substrate and one of the film.", "interface_dipole_eV": "How far joining raises the film's levels against the substrate's, from where a common vacuum level puts them."}, "search": ["the learned potential PET-MAD, with D3's dispersion, relaxed 32 placings, and has a work of separation of 0.36 J/m² for this one", "BaSnF₆ ends, before relaxing and in one cell of its face, in F, F at 0.4 Å, F at 1.1 Å, BaSn at 1.5 Å", "GeTe(111) is made neutral by a partly filled outer plane, and ends, before relaxing and in 2 cells of its face, in Ge, Te₂ at 1.7 Å"], "other_endings": [], "bonding": "shortest distance across 2.78 Å (Ge–F, the film's atom first); contacts within 1.17 times their covalent radii and 0.7 Å of both atoms' shortest: none", "structure": {"cell_A": [[3.659, 6.338, 0.0], [-10.981, 6.338, 0.0], [0.0, 0.0, 57.6]], "symbols": "F F F Ba Sn F F F F F F Ba Sn F F F F F F Ba Sn F F F F F F Ba Sn F F F F F F Ba Sn F F F F F F Ba Sn F F F F F F Ba Sn F F F F F F Ba Sn F F F F F F Ba Sn F F F F F F Ba Sn F F F F F F Ba Sn F F F F F F Ba Sn F F F F F F Ba Sn F F F F F F Ba Sn F F F F F F Ba Sn F F F Ge Te Te Ge Ge Te Te Ge Ge Te Te Ge Ge Te Te Ge Ge Te Te Ge Ge Te Te Ge Ge Te Te Ge Ge Te Te Ge Ge Te Te Ge Ge Te Te Ge Ge Te Te Ge Ge Te Te Ge Ge Te Te Ge Ge Te Te Ge Ge Te Te Ge Ge Te Te Ge Ge Te Te Ge Ge Te Te Ge Ge Te Te Ge Ge Te Te Ge Ge Te Te Ge", "substrate_atoms": 120, "positions_from_the_learned_potential_A": [[-5.25, 8.47, 7.26], [-6.45, 3.86, 7.57], [-5.06, 11.33, 8.25], [-6.08, 6.33, 8.84], [-4.3, 9.52, 8.61], [-3.48, 7.75, 9.05], [-5.79, 9.0, 9.82], [-3.37, 10.38, 10.17], [-9.48, 5.48, 10.93], [-2.09, 6.84, 11.35], [-4.34, 8.13, 12.0], [-1.84, 9.51, 12.37], [-8.54, 6.33, 12.45], [-4.2, 10.86, 12.85], [-6.46, 12.16, 13.52], [-2.71, 7.21, 13.94], [-5.22, 8.63, 14.59], [-6.36, 3.68, 15.01], [-8.61, 4.98, 15.68], [-6.1, 6.34, 16.09], [-4.27, 9.51, 16.09], [-3.59, 7.69, 16.51], [-5.85, 8.99, 17.18], [-6.98, 4.04, 17.6], [-5.83, 11.8, 18.25], [-2.09, 6.85, 18.67], [-4.34, 8.15, 19.34], [-5.49, 3.17, 19.71], [-8.54, 6.34, 19.72], [-7.86, 4.55, 20.22], [-6.44, 12.17, 20.84], [-2.74, 7.21, 21.27], [-5.18, 8.62, 22.03], [-6.4, 3.72, 22.43], [-5.05, 11.26, 23.23], [-6.14, 6.36, 23.26], [-4.26, 9.48, 23.56], [-3.4, 7.73, 23.98], [-5.72, 8.77, 24.66], [-6.99, 4.12, 25.03], [0.85, 2.13, 7.26], [-7.67, 10.2, 7.57], [1.04, 4.99, 8.25], [-7.3, 12.66, 8.84], [1.8, 3.18, 8.61], [-8.36, 7.75, 9.05], [0.31, 2.67, 9.82], [-8.25, 10.38, 10.17], [0.28, 5.48, 10.93], [-6.97, 6.84, 11.35], [-9.22, 8.13, 12.0], [-6.72, 9.51, 12.37], [1.22, 6.33, 12.45], [1.9, 4.52, 12.85], [-0.36, 5.83, 13.52], [-7.59, 7.21, 13.94], [0.88, 2.3, 14.59], [-7.58, 10.02, 15.01], [1.15, 4.98, 15.68], [3.66, 6.34, 16.09], [1.83, 3.17, 16.09], [-8.47, 7.69, 16.51], [0.26, 2.66, 17.18], [-8.2, 10.38, 17.6], [0.27, 5.47, 18.25], [-6.97, 6.85, 18.67], [-9.22, 8.15, 19.34], [-6.72, 9.51, 19.71], [1.22, 6.34, 19.72], [1.9, 4.55, 20.22], [-0.35, 5.85, 20.84], [-7.63, 7.2, 21.26], [0.89, 2.29, 22.04], [-7.63, 9.99, 22.4], [1.06, 4.92, 23.22], [3.62, 6.33, 23.27], [-9.13, 9.45, 23.58], [-8.35, 7.66, 23.96], [0.37, 2.43, 24.68], [-8.16, 10.46, 24.96], [-0.37, 8.47, 7.26], [-1.57, 3.86, 7.57], [-3.84, 4.99, 8.25], [-1.2, 6.33, 8.84], [-3.08, 3.18, 8.61], [-2.26, 1.41, 9.05], [-4.57, 2.67, 9.82], [-2.15, 4.04, 10.17], [-4.6, 5.48, 10.93], [2.79, 6.84, 11.35], [0.54, 8.13, 12.0], [-0.62, 3.17, 12.37], [-3.66, 6.33, 12.45], [-2.98, 4.52, 12.85], [-5.24, 5.83, 13.52], [-1.49, 0.87, 13.94], [-0.34, 8.63, 14.59], [-1.48, 3.68, 15.01], [-3.73, 4.98, 15.68], [-1.22, 6.34, 16.09], [-3.05, 3.17, 16.09], [1.29, 7.69, 16.51], [-0.97, 8.99, 17.18], [-2.1, 4.04, 17.6], [-4.61, 5.47, 18.25], [-0.87, 0.51, 18.67], [-3.12, 1.81, 19.34], [-0.61, 3.17, 19.71], [-3.66, 6.34, 19.73], [-2.99, 4.55, 20.21], [-5.22, 5.84, 20.85], [2.13, 7.21, 21.26], [-4.0, 2.36, 22.11], [-1.51, 3.73, 22.36], [-3.82, 4.98, 23.23], [-1.2, 6.36, 23.28], [-2.98, 3.21, 23.58], [-2.25, 1.39, 23.92], [-4.42, 2.57, 24.77], [-1.99, 4.22, 24.95], [0.16, 4.67, 50.34], [2.61, 4.68, 48.98], [-1.03, 2.62, 48.95], [1.35, 2.52, 47.42], [1.33, 6.72, 46.89], [0.18, 4.72, 45.35], [0.16, 0.45, 45.43], [-1.07, 2.56, 43.67], [-1.07, 6.78, 43.67], [1.37, 2.56, 41.96], [1.37, 6.78, 41.96], [0.15, 0.44, 40.25], [0.15, 4.67, 40.25], [-1.07, 2.56, 38.55], [-1.07, 6.78, 38.55], [1.37, 6.78, 36.84], [1.37, 2.56, 36.84], [0.15, 0.44, 35.13], [0.15, 4.67, 35.13], [2.59, 4.67, 33.42], [-1.07, 2.56, 33.42], [1.34, 6.73, 31.77], [1.37, 2.53, 31.73], [0.16, 4.78, 30.16], [0.2, 0.5, 29.74], [2.62, 4.63, 28.28], [-1.08, 2.47, 28.15], [1.42, 6.7, 26.85], [-3.5, 6.78, 50.34], [-1.05, 6.79, 48.98], [-4.69, 4.73, 48.95], [-2.31, 4.63, 47.42], [-2.33, 8.83, 46.89], [-3.48, 6.83, 45.35], [-3.5, 2.57, 45.43], [-4.73, 4.67, 43.67], [-4.73, 8.89, 43.67], [-2.29, 4.67, 41.96], [-2.29, 8.89, 41.96], [-3.51, 2.56, 40.25], [-3.51, 6.78, 40.25], [-4.73, 4.67, 38.55], [-4.73, 8.89, 38.55], [-2.29, 8.89, 36.84], [-2.29, 4.67, 36.84], [-3.51, 2.56, 35.13], [-3.51, 6.78, 35.13], [-1.07, 6.78, 33.42], [-4.73, 4.67, 33.42], [-2.32, 8.84, 31.76], [-2.3, 4.65, 31.67], [-3.48, 6.84, 30.22], [-3.48, 2.57, 29.64], [-1.01, 6.65, 28.17], [-4.78, 4.59, 28.11], [-2.34, 8.87, 26.82], [-7.16, 8.89, 50.34], [-4.71, 8.91, 48.98], [-8.35, 6.84, 48.95], [-5.97, 6.74, 47.42], [-5.99, 10.94, 46.89], [-7.14, 8.94, 45.35], [-7.16, 4.68, 45.43], [-8.39, 6.78, 43.67], [2.59, 4.67, 43.67], [-5.95, 6.78, 41.96], [-5.95, 11.01, 41.96], [-7.17, 4.67, 40.25], [-7.17, 8.89, 40.25], [-8.39, 6.78, 38.55], [2.59, 4.67, 38.55], [-5.95, 11.01, 36.84], [-5.95, 6.78, 36.84], [-7.17, 4.67, 35.13], [-7.17, 8.89, 35.13], [-4.73, 8.89, 33.42], [-8.39, 6.78, 33.42], [-5.97, 10.97, 31.78], [-5.94, 6.77, 31.7], [-7.13, 8.96, 30.19], [-7.16, 4.72, 29.68], [-4.84, 8.91, 28.22], [-8.41, 6.78, 28.21], [-5.98, 11.02, 26.85]], "relaxed_positions_A": [[-5.25, 8.47, 7.26], [-6.45, 3.86, 7.57], [-5.06, 11.33, 8.25], [-6.08, 6.33, 8.84], [-4.3, 9.52, 8.61], [-3.48, 7.75, 9.05], [-5.79, 9.0, 9.82], [-3.37, 10.38, 10.17], [-9.48, 5.48, 10.93], [-2.09, 6.84, 11.35], [-4.34, 8.13, 12.0], [-1.84, 9.51, 12.37], [-8.54, 6.33, 12.45], [-4.2, 10.86, 12.85], [-6.46, 12.16, 13.52], [-2.71, 7.21, 13.94], [-5.22, 8.63, 14.59], [-6.36, 3.68, 15.01], [-8.61, 4.98, 15.68], [-6.1, 6.34, 16.09], [-4.27, 9.51, 16.09], [-3.59, 7.69, 16.51], [-5.85, 8.99, 17.18], [-6.98, 4.04, 17.6], [-5.83, 11.8, 18.25], [-2.09, 6.85, 18.67], [-4.34, 8.15, 19.34], [-5.48, 3.18, 19.79], [-8.54, 6.34, 19.74], [-7.86, 4.54, 20.17], [-6.45, 12.17, 20.83], [-2.71, 7.2, 21.25], [-5.18, 8.63, 21.97], [-6.41, 3.7, 22.36], [-5.07, 11.27, 23.07], [-6.13, 6.36, 23.36], [-4.27, 9.5, 23.51], [-3.47, 7.73, 23.9], [-5.77, 8.82, 24.55], [-7.01, 4.22, 24.89], [0.85, 2.13, 7.26], [-7.67, 10.2, 7.57], [1.04, 4.99, 8.25], [-7.3, 12.66, 8.84], [1.8, 3.18, 8.61], [-8.36, 7.75, 9.05], [0.31, 2.67, 9.82], [-8.25, 10.38, 10.17], [0.28, 5.48, 10.93], [-6.97, 6.84, 11.35], [-9.22, 8.13, 12.0], [-6.72, 9.51, 12.37], [1.22, 6.33, 12.45], [1.9, 4.52, 12.85], [-0.36, 5.83, 13.52], [-7.59, 7.21, 13.94], [0.88, 2.3, 14.59], [-7.58, 10.02, 15.01], [1.15, 4.98, 15.68], [3.66, 6.34, 16.09], [1.83, 3.17, 16.09], [-8.47, 7.69, 16.51], [0.26, 2.66, 17.18], [-8.2, 10.38, 17.6], [0.27, 5.47, 18.25], [-6.97, 6.85, 18.67], [-9.22, 8.15, 19.34], [-6.71, 9.51, 19.79], [1.22, 6.34, 19.73], [1.89, 4.54, 20.17], [-0.34, 5.86, 20.84], [-7.6, 7.19, 21.25], [0.89, 2.28, 21.97], [-7.65, 9.98, 22.34], [1.05, 4.92, 23.12], [3.62, 6.31, 23.36], [-9.16, 9.46, 23.52], [-8.41, 7.65, 23.88], [0.31, 2.46, 24.56], [-8.2, 10.46, 24.88], [-0.37, 8.47, 7.26], [-1.57, 3.86, 7.57], [-3.84, 4.99, 8.25], [-1.2, 6.33, 8.84], [-3.08, 3.18, 8.61], [-2.26, 1.41, 9.05], [-4.57, 2.67, 9.82], [-2.15, 4.04, 10.17], [-4.6, 5.48, 10.93], [2.79, 6.84, 11.35], [0.54, 8.13, 12.0], [-0.62, 3.17, 12.37], [-3.66, 6.33, 12.45], [-2.98, 4.52, 12.85], [-5.24, 5.83, 13.52], [-1.49, 0.87, 13.94], [-0.34, 8.63, 14.59], [-1.48, 3.68, 15.01], [-3.73, 4.98, 15.68], [-1.22, 6.34, 16.09], [-3.05, 3.17, 16.09], [1.29, 7.69, 16.51], [-0.97, 8.99, 17.18], [-2.1, 4.04, 17.6], [-4.61, 5.47, 18.25], [-0.87, 0.51, 18.67], [-3.12, 1.81, 19.34], [-0.6, 3.17, 19.79], [-3.66, 6.35, 19.74], [-2.99, 4.55, 20.17], [-5.22, 5.84, 20.84], [2.16, 7.2, 21.24], [-3.96, 2.37, 21.98], [-1.5, 3.74, 22.31], [-3.81, 4.99, 23.12], [-1.2, 6.39, 23.37], [-2.99, 3.21, 23.5], [-2.27, 1.39, 23.81], [-4.48, 2.56, 24.59], [-2.02, 4.22, 24.87], [0.16, 4.66, 50.27], [2.62, 4.67, 48.91], [-1.02, 2.61, 48.88], [1.36, 2.51, 47.36], [1.33, 6.71, 46.82], [0.18, 4.71, 45.28], [0.16, 0.44, 45.36], [-1.07, 2.55, 43.61], [-1.07, 6.77, 43.61], [1.37, 2.55, 41.9], [1.37, 6.77, 41.9], [0.15, 0.43, 40.19], [0.15, 4.66, 40.19], [-1.07, 2.55, 38.48], [-1.07, 6.77, 38.48], [1.37, 6.77, 36.77], [1.37, 2.55, 36.77], [0.15, 0.43, 35.06], [0.15, 4.66, 35.06], [2.59, 4.66, 33.35], [-1.07, 2.55, 33.35], [1.35, 6.74, 31.68], [1.35, 2.52, 31.64], [0.17, 4.71, 30.17], [0.17, 0.48, 29.71], [2.58, 4.6, 28.25], [-1.09, 2.48, 28.13], [1.4, 6.71, 26.89], [-3.5, 6.77, 50.27], [-1.04, 6.79, 48.91], [-4.68, 4.72, 48.88], [-2.3, 4.62, 47.36], [-2.33, 8.82, 46.82], [-3.48, 6.82, 45.28], [-3.5, 2.56, 45.36], [-4.73, 4.66, 43.61], [-4.73, 8.89, 43.61], [-2.29, 4.66, 41.9], [-2.29, 8.89, 41.9], [-3.51, 2.55, 40.19], [-3.51, 6.77, 40.19], [-4.73, 4.66, 38.48], [-4.73, 8.89, 38.48], [-2.29, 8.89, 36.77], [-2.29, 4.66, 36.77], [-3.51, 2.55, 35.06], [-3.51, 6.77, 35.06], [-1.07, 6.77, 33.35], [-4.73, 4.66, 33.35], [-2.32, 8.84, 31.65], [-2.32, 4.62, 31.61], [-3.49, 6.8, 30.17], [-3.47, 2.57, 29.66], [-1.06, 6.65, 28.17], [-4.77, 4.58, 28.1], [-2.34, 8.83, 26.91], [-7.16, 8.89, 50.27], [-4.7, 8.9, 48.91], [-8.34, 6.83, 48.88], [-5.96, 6.73, 47.36], [-5.99, 10.94, 46.82], [-7.14, 8.94, 45.28], [-7.16, 4.67, 45.36], [-8.39, 6.77, 43.61], [2.59, 4.66, 43.61], [-5.95, 6.77, 41.9], [-5.95, 11.0, 41.9], [-7.17, 4.66, 40.19], [-7.17, 8.89, 40.19], [-8.39, 6.77, 38.48], [2.59, 4.66, 38.48], [-5.95, 11.0, 36.77], [-5.95, 6.77, 36.77], [-7.17, 4.66, 35.06], [-7.17, 8.89, 35.06], [-4.73, 8.89, 33.35], [-8.39, 6.77, 33.35], [-5.96, 10.97, 31.69], [-5.96, 6.74, 31.62], [-7.14, 8.93, 30.18], [-7.16, 4.7, 29.68], [-4.84, 8.86, 28.19], [-8.41, 6.75, 28.17], [-5.97, 11.03, 26.88]], "largest_force_eV_per_A": 0.017}, "notes_on_the_results": {"warnings": ["GeTe's bare levels, and so the dipole, are those of its partly filled plane, and may be far from a real surface's. So may the line-up, where the crystals hardly bond."]}, "run_times": ["structure search with the learned potential PET-MAD and D3 (204 atoms): 585 s on 16 vCPUs (AMD EPYC).", "r²SCAN+rVV10 potentials and edges of a bulk crystal in our DFT code, 2 runs (2 to 8 atoms): 3 to 6 s each on 16 vCPUs (AMD EPYC).", "HSE06 band edges of a bulk crystal in our DFT code, 2 runs (2 to 8 atoms): 5 to 8 s each on 16 vCPUs (AMD EPYC).", "r²SCAN+rVV10 relaxation of a slab in our DFT code, 3 runs (84 to 204 atoms): 111 to 1,019 s each on 16 vCPUs (AMD EPYC).", "r²SCAN+rVV10 single point of a slab in our DFT code, 3 runs (84 to 204 atoms): 72 to 503 s each on 16 vCPUs (AMD EPYC)."]}